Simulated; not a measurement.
{"material": "C2/c LaNbO₄(22-1) on Pnma YF₃(101)", "family": "junctions of semiconductors and insulators", "design": {"substrate": "YF3", "film": "LaNbO4", "fit": 1}, "method": "One abrupt interface between two stoichiometric slabs in vacuum, at 0 K, with the film strained to the substrate. Indices are on the axes of each space group's standard setting. Each crystal was relaxed beforehand in r²SCAN+rVV10 in VASP. The learned potential PET-MAD ranked its faces and endings, and with D3 chose the arrangement, and but for magnetic metals and some other magnets set the film's thinning and inner displacements and each slab's far face, which DFT holds as they are. r²SCAN+rVV10 in our DFT code (PAW, 480 eV, dipole correction) relaxed up to 6 Å on each side of the interface, and the same atoms of each slab alone, for up to three pairs of endings. The values are those of the pair with the highest work of separation less the cost of its two cuts, which is the potential's less what the bare slabs gain in DFT. Band edges are those of the unstrained bulk crystals in HSE06, plus any spin–orbit shift from r²SCAN in VASP, lined up by the atoms' potentials in each slab's middle, and followed to the interface along any field there.", "check_against_measurements": {"summary": "The valence offsets were compared with published measurements on 103 pairs, whatever face was measured, and the conduction offsets on 40, many of them derived from measured gaps. They were 0.91 and 0.93 eV off (root mean square). Half of the valence offsets were within 0.38 eV, but 19 missed by over 1 eV, and the worst by 3.9 eV. Sorted afterwards, those with a face that is said to be made neutral by a partly filled plane, or with a warning of a field, did no better than predicting no change, and those with a gap of over 6 eV were about 1.2 eV off. The work and the dipole are unchecked. About a fifth of the library was added after this comparison: most of its magnets, ordered alloys and semimetals, every crystal of over 24 atoms, and those with Pr, Nd or a noble gas.", "properties": {"valence offset": {"bar": "missed, with a mean error in a change of 0.92 eV, against a bar of 0.35 and 1.76 for predicting no change", "least_change_taken_as_resolved": "0.95 eV"}, "conduction offset": {"bar": "missed, with a mean error in a change of 0.70 eV, against a bar of 0.35 and 1.42 for predicting no change", "least_change_taken_as_resolved": "0.95 eV"}}}, "known_limit": "Our DFT code often warns that a k-mesh, which is shifted off Γ, lacks the crystal's symmetry. For 107 bulk crystals with that warning, the HSE06 gaps were within 0.1 eV of VASP's. Its effect on the slabs is untested.", "warnings": ["Nothing tests how far the two crystals would react in time, or whether this interface could be grown. Other faces, endings or oxygen contents can give very different values."], "caution": "Some of these results are doubtful; see the notes after them.", "substrate": {"formula": "YF3", "space_group": "Pnma", "lattice_lengths_A": [6.37, 6.835, 4.34], "face": "(101)", "cells_in_the_ending": 1, "outer_planes_before_relaxing": "F, F at 0.6 Å, F₂ at 1.0 Å, Y at 1.3 Å (the cut goes through a plane of F₂, and leaves it partly filled, with F)", "on_the_relaxed_bare_face": "each element's outermost atom lies at a depth of 0.0 Å for F and 1.3 Å for Y", "hse06_gap_eV": 10.31, "r2scan_rvv10_gap_without_spin_orbit_coupling_eV": 8.72, "spin_orbit_coupling_included": true, "bare_ionisation_energy_eV": 10.91, "bare_electron_affinity_eV": 0.59}, "film": {"formula": "LaNbO4", "space_group": "C2/c", "lattice_lengths_A": [7.321, 11.467, 5.193], "face": "(22-1)", "cells_in_the_ending": 1, "outer_planes_before_relaxing": "O, O₃ at 1.1 Å, La₂Nb₂ at 1.7 Å, O₃ at 2.3 Å (the cut goes through a plane of O₂, and leaves it partly filled, with O)", "on_the_relaxed_bare_face": "each element's outermost atom lies at a depth of 0.0 Å for O, 1.6 Å for Nb and 1.7 Å for La", "note": "The lattice lengths are the unstrained crystal's, and the bare levels the strained film's.", "hse06_gap_eV": 5.26, "r2scan_rvv10_gap_without_spin_orbit_coupling_eV": 4.21, "spin_orbit_coupling_included": true, "bare_ionisation_energy_eV": 7.73, "bare_electron_affinity_eV": 2.47}, "fit": "1 cell of LaNbO₄(22-1) on 1 of YF₃(101), with [1-10] along [010], in 52.7 Å² and 168 atoms; the film is strained by +1.5% and −3.0% in the plane and +1.8% along its normal", "values": {"valence_offset_eV": 2.94, "conduction_offset_eV": -2.11, "work_of_separation_J_per_m2": 1.45, "shortest_distance_across_A": 2.19, "interface_dipole_eV": -0.23, "alignment": "straddling (type I), with the lower conduction edge in LaNbO₄ and the higher valence edge in LaNbO₄"}, "standard_errors": {}, "definitions": {"valence_offset_eV": "The film's valence edge less the substrate's.", "conduction_offset_eV": "The film's conduction edge less the substrate's.", "work_of_separation_J_per_m2": "The energy to part the interface into two relaxed slabs, with the film still strained.", "shortest_distance_across_A": "The shortest distance between an atom of the substrate and one of the film.", "interface_dipole_eV": "How far joining raises the film's levels against the substrate's, from where a common vacuum level puts them."}, "search": ["the learned potential PET-MAD, with D3's dispersion, relaxed 32 placings, and has a work of separation of 1.43 J/m² for this one", "YF₃ ends, before relaxing and in one cell of its face, in F, F at 0.6 Å, F₂ at 1.0 Å, Y at 1.3 Å (the cut goes through a plane of F₂, and leaves it partly filled, with F)", "LaNbO₄ ends, before relaxing and in one cell of its face, in O, O₃ at 1.1 Å, La₂Nb₂ at 1.7 Å, O₃ at 2.3 Å (the cut goes through a plane of O₂, and leaves it partly filled, with O)"], "other_endings": [], "bonding": "shortest distance across 2.19 Å (O–Y, the film's atom first); contacts within 1.17 times their covalent radii and 0.7 Å of both atoms' shortest: O–Y 5.7 per nm² at 2.19–2.47 Å, La–F 7.6 per nm² at 2.38–2.57 Å, Nb–F 1.9 per nm² at 2.57 Å", "structure": {"cell_A": [[6.835, 0.0, 0.0], [0.0, 7.708, 0.0], [0.0, 0.0, 56.0]], "symbols": "F F F F Y Y F F F F Y Y F F F F F F F F Y Y F F F F Y Y F F F F F F F F Y Y F F F F Y Y F F F F F F F F Y Y F F F F Y Y F F F F F F F F Y Y F F F F Y Y F F F F F F F F Y Y F F F F Y Y F F F F O O O O Nb La La Nb O O O O O O O O Nb La La Nb O O O O O O O O Nb La La Nb O O O O O O O O Nb La La Nb O O O O O O O O Nb La La Nb O O O O O O O O Nb La La Nb O O O O", "substrate_atoms": 96, "positions_from_the_learned_potential_A": [[1.71, 5.77, 7.56], [1.71, 2.04, 8.1], [3.79, 0.32, 8.32], [6.47, 0.32, 8.32], [1.71, 4.05, 8.89], [1.71, 7.63, 8.99], [3.89, 3.42, 9.11], [6.36, 3.42, 9.11], [3.09, 5.75, 9.67], [0.33, 5.75, 9.67], [5.13, 1.41, 9.66], [5.13, 4.99, 10.29], [2.98, 1.25, 10.51], [0.44, 1.25, 10.51], [5.13, 7.21, 10.9], [1.71, 3.67, 11.08], [5.13, 2.98, 11.45], [1.71, 7.03, 11.78], [3.86, 5.31, 12.12], [6.39, 5.31, 12.12], [1.71, 1.48, 12.38], [1.71, 5.08, 12.89], [3.86, 0.91, 12.93], [6.39, 0.91, 12.93], [2.99, 3.23, 13.29], [0.43, 3.23, 13.29], [5.13, 6.76, 13.37], [5.13, 2.6, 13.81], [2.99, 6.51, 14.14], [0.43, 6.51, 14.14], [5.13, 4.8, 14.53], [1.71, 1.16, 14.68], [5.13, 0.53, 15.14], [1.71, 4.6, 15.29], [3.85, 2.89, 15.69], [6.4, 2.89, 15.69], [1.71, 6.79, 16.01], [1.71, 2.63, 16.46], [3.85, 6.17, 16.53], [6.4, 6.17, 16.53], [2.99, 0.78, 16.88], [0.43, 0.78, 16.88], [5.13, 4.32, 16.95], [5.13, 0.16, 17.4], [2.99, 4.06, 17.72], [0.43, 4.06, 17.72], [5.13, 2.35, 18.12], [1.71, 6.43, 18.27], [5.13, 5.79, 18.73], [1.71, 2.16, 18.88], [3.85, 0.45, 19.27], [6.4, 0.45, 19.27], [1.71, 4.35, 19.6], [1.71, 0.19, 20.05], [3.85, 3.72, 20.12], [6.4, 3.72, 20.12], [2.99, 6.05, 20.47], [0.43, 6.05, 20.47], [5.13, 1.88, 20.54], [5.13, 5.42, 20.99], [2.99, 1.62, 21.31], [0.43, 1.62, 21.31], [5.13, 7.62, 21.71], [1.71, 3.98, 21.86], [5.13, 3.35, 22.32], [1.71, 7.42, 22.47], [3.85, 5.71, 22.86], [6.4, 5.71, 22.86], [1.71, 1.91, 23.19], [1.7, 5.46, 23.6], [3.85, 1.32, 23.74], [6.42, 1.3, 23.74], [2.97, 3.62, 24.08], [0.45, 3.61, 24.1], [5.12, 7.15, 24.1], [5.13, 3.05, 24.6], [2.94, 6.91, 24.85], [0.42, 6.88, 24.95], [5.16, 5.2, 25.25], [1.73, 1.51, 25.54], [5.15, 0.87, 25.92], [1.7, 5.0, 26.16], [3.82, 3.33, 26.48], [6.39, 3.29, 26.51], [1.74, 7.19, 26.74], [1.72, 3.04, 27.25], [3.82, 6.45, 27.14], [6.52, 6.45, 27.53], [2.97, 1.08, 27.85], [0.5, 1.14, 27.82], [5.06, 4.67, 27.94], [5.18, 0.48, 28.14], [2.98, 4.17, 28.77], [0.43, 4.18, 28.65], [4.92, 2.55, 28.69], [5.43, 4.4, 30.22], [3.89, 5.3, 48.44], [2.2, 2.79, 47.5], [6.71, 4.8, 47.43], [6.44, 1.55, 47.23], [0.55, 3.16, 46.83], [4.06, 1.4, 46.75], [0.58, 6.98, 46.72], [4.19, 5.2, 46.74], [5.09, 6.87, 46.34], [4.71, 3.45, 46.03], [2.47, 5.62, 46.04], [2.05, 0.87, 45.45], [0.67, 3.44, 44.98], [0.19, 6.64, 44.43], [4.65, 1.0, 44.44], [4.47, 5.37, 44.01], [5.31, 7.03, 43.8], [2.02, 5.05, 43.7], [5.49, 3.16, 43.63], [2.16, 1.19, 43.61], [3.02, 2.83, 43.23], [2.8, 7.25, 42.94], [0.45, 1.47, 42.97], [0.03, 4.67, 42.26], [5.44, 7.28, 41.97], [5.02, 2.68, 41.26], [2.66, 4.7, 41.28], [2.46, 1.36, 40.98], [3.3, 3.02, 40.67], [0.01, 1.06, 40.57], [3.5, 6.86, 40.52], [0.21, 4.9, 40.43], [1.05, 6.57, 40.11], [0.83, 3.22, 39.81], [5.32, 5.24, 39.83], [4.9, 0.64, 39.13], [3.47, 3.26, 38.84], [3.05, 6.36, 38.13], [0.69, 0.67, 38.15], [0.48, 5.04, 37.84], [1.33, 6.7, 37.53], [4.87, 4.75, 37.44], [1.52, 2.83, 37.39], [5.07, 0.88, 37.3], [5.91, 2.54, 36.98], [5.7, 6.9, 36.67], [3.35, 1.22, 36.7], [2.92, 4.32, 36.0], [1.5, 6.94, 35.7], [1.08, 2.38, 35.0], [5.59, 4.34, 35.02], [5.33, 1.08, 34.7], [6.22, 2.71, 34.33], [2.88, 0.76, 34.31], [6.37, 6.55, 34.3], [3.02, 4.61, 34.16], [3.91, 6.25, 33.98], [3.65, 2.94, 33.5], [1.3, 4.92, 33.56], [0.9, 0.39, 32.93], [6.31, 2.95, 32.49], [5.99, 6.17, 31.97], [3.61, 0.35, 31.91], [3.25, 4.89, 31.69], [4.28, 6.43, 31.28], [0.91, 4.61, 31.07], [4.22, 2.57, 31.15], [0.85, 0.68, 31.08], [1.81, 2.27, 30.7], [1.5, 6.87, 30.26], [5.98, 0.93, 30.37], [4.5, 6.56, 29.46]], "relaxed_positions_A": [[1.71, 5.77, 7.56], [1.71, 2.04, 8.1], [3.79, 0.32, 8.32], [6.47, 0.32, 8.32], [1.71, 4.05, 8.89], [1.71, 7.63, 8.99], [3.89, 3.42, 9.11], [6.36, 3.42, 9.11], [3.09, 5.75, 9.67], [0.33, 5.75, 9.67], [5.13, 1.41, 9.66], [5.13, 4.99, 10.29], [2.98, 1.25, 10.51], [0.44, 1.25, 10.51], [5.13, 7.21, 10.9], [1.71, 3.67, 11.08], [5.13, 2.98, 11.45], [1.71, 7.03, 11.78], [3.86, 5.31, 12.12], [6.39, 5.31, 12.12], [1.71, 1.48, 12.38], [1.71, 5.08, 12.89], [3.86, 0.91, 12.93], [6.39, 0.91, 12.93], [2.99, 3.23, 13.29], [0.43, 3.23, 13.29], [5.13, 6.76, 13.37], [5.13, 2.6, 13.81], [2.99, 6.51, 14.14], [0.43, 6.51, 14.14], [5.13, 4.8, 14.53], [1.71, 1.16, 14.68], [5.13, 0.53, 15.14], [1.71, 4.6, 15.29], [3.85, 2.89, 15.69], [6.4, 2.89, 15.69], [1.71, 6.79, 16.01], [1.71, 2.63, 16.46], [3.85, 6.17, 16.53], [6.4, 6.17, 16.53], [2.99, 0.78, 16.88], [0.43, 0.78, 16.88], [5.13, 4.32, 16.95], [5.13, 0.16, 17.4], [2.99, 4.06, 17.72], [0.43, 4.06, 17.72], [5.13, 2.35, 18.12], [1.71, 6.43, 18.27], [5.13, 5.79, 18.73], [1.71, 2.16, 18.88], [3.85, 0.45, 19.27], [6.4, 0.45, 19.27], [1.71, 4.35, 19.6], [1.71, 0.19, 20.05], [3.85, 3.72, 20.12], [6.4, 3.72, 20.12], [2.99, 6.05, 20.47], [0.43, 6.05, 20.47], [5.13, 1.88, 20.54], [5.13, 5.42, 20.99], [2.99, 1.62, 21.31], [0.43, 1.62, 21.31], [5.13, 7.62, 21.71], [1.71, 3.98, 21.86], [5.13, 3.35, 22.32], [1.71, 7.42, 22.47], [3.85, 5.71, 22.86], [6.4, 5.71, 22.86], [1.71, 1.91, 23.19], [1.7, 5.45, 23.63], [3.85, 1.31, 23.72], [6.42, 1.29, 23.73], [2.97, 3.61, 24.06], [0.45, 3.6, 24.08], [5.12, 7.14, 24.11], [5.13, 3.02, 24.61], [2.94, 6.91, 24.84], [0.41, 6.88, 24.95], [5.15, 5.18, 25.21], [1.73, 1.51, 25.52], [5.14, 0.87, 25.91], [1.7, 4.99, 26.13], [3.82, 3.33, 26.46], [6.39, 3.28, 26.49], [1.74, 7.18, 26.75], [1.72, 3.03, 27.26], [3.83, 6.44, 27.1], [6.53, 6.44, 27.51], [2.97, 1.07, 27.83], [0.5, 1.13, 27.79], [5.06, 4.66, 27.93], [5.18, 0.47, 28.14], [2.98, 4.19, 28.72], [0.43, 4.18, 28.62], [4.91, 2.54, 28.65], [5.44, 4.38, 30.19], [3.9, 5.29, 48.44], [2.21, 2.78, 47.49], [6.72, 4.79, 47.42], [6.45, 1.54, 47.22], [0.56, 3.15, 46.82], [4.07, 1.39, 46.74], [0.59, 6.97, 46.71], [4.2, 5.19, 46.73], [5.1, 6.86, 46.33], [4.72, 3.44, 46.02], [2.48, 5.61, 46.03], [2.06, 0.86, 45.44], [0.68, 3.43, 44.97], [0.2, 6.64, 44.42], [4.66, 0.99, 44.43], [4.48, 5.36, 44.0], [5.31, 7.02, 43.79], [2.03, 5.04, 43.69], [5.5, 3.15, 43.62], [2.17, 1.18, 43.6], [3.03, 2.82, 43.22], [2.81, 7.24, 42.93], [0.46, 1.46, 42.96], [0.04, 4.66, 42.25], [5.45, 7.27, 41.96], [5.03, 2.67, 41.25], [2.67, 4.69, 41.27], [2.46, 1.35, 40.97], [3.31, 3.01, 40.66], [0.02, 1.06, 40.56], [3.5, 6.85, 40.51], [0.22, 4.89, 40.42], [1.06, 6.56, 40.1], [0.84, 3.21, 39.8], [5.33, 5.23, 39.82], [4.9, 0.63, 39.12], [3.48, 3.25, 38.83], [3.06, 6.35, 38.12], [0.7, 0.66, 38.14], [0.49, 5.03, 37.83], [1.34, 6.69, 37.52], [4.88, 4.74, 37.43], [1.53, 2.82, 37.38], [5.08, 0.87, 37.29], [5.92, 2.53, 36.97], [5.7, 6.9, 36.66], [3.36, 1.21, 36.69], [2.93, 4.31, 35.99], [1.51, 6.93, 35.69], [1.11, 2.39, 34.96], [5.58, 4.32, 34.98], [5.35, 1.08, 34.67], [6.24, 2.7, 34.29], [2.89, 0.75, 34.3], [6.38, 6.54, 34.29], [3.02, 4.59, 34.15], [3.91, 6.23, 33.92], [3.66, 2.93, 33.47], [1.3, 4.89, 33.53], [0.9, 0.39, 32.9], [6.33, 2.92, 32.44], [5.99, 6.18, 31.93], [3.59, 0.34, 31.87], [3.25, 4.88, 31.64], [4.28, 6.42, 31.26], [0.9, 4.61, 31.06], [4.23, 2.56, 31.13], [0.85, 0.68, 31.05], [1.81, 2.26, 30.63], [1.49, 6.88, 30.21], [5.97, 0.92, 30.34], [4.5, 6.54, 29.43]], "largest_force_eV_per_A": 0.058}, "notes_on_the_results": {"warnings": ["YF₃'s bare levels, and so the dipole, are those of its partly filled plane, and may be far from a real surface's. So may the line-up, where the crystals hardly bond.", "LaNbO₄'s bare levels, and so the dipole, are those of its partly filled plane, and may be far from a real surface's. So may the line-up, where the crystals hardly bond.", "The joined cell has rearranged, moving an atom of F in YF₃ by 1.9 Å, and another search could end elsewhere.", "The crystals have begun to react or mix, and the values include that. These atoms have lost at least half of their shortest bonds to their own crystal, and are bonded to the other: 1 F of YF₃ (from Y to La)."]}, "run_times": ["structure search with the learned potential PET-MAD and D3 (168 atoms): 503 s on 16 vCPUs (AMD EPYC).", "r²SCAN+rVV10 potentials and edges of a bulk crystal in our DFT code, 2 runs (12 to 16 atoms): 5 to 7 s each on 16 vCPUs (AMD EPYC).", "HSE06 band edges of a bulk crystal in our DFT code, 2 runs (12 to 16 atoms): 9 to 18 s each on 16 vCPUs (Intel Xeon).", "r²SCAN+rVV10 relaxation of a slab in our DFT code, 3 runs (72 to 168 atoms): 72 to 286 s each on 16 vCPUs (AMD EPYC, Intel Xeon).", "r²SCAN+rVV10 single point of a slab in our DFT code, 3 runs (72 to 168 atoms): 54 to 341 s each on 16 vCPUs (AMD EPYC, Intel Xeon)."]}